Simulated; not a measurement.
{"title": "Diffusion of Sb through W₂C, as an interstitial", "series": ["Guests in W₂C, between the sites", "Sb in conducting carbides, between the sites"], "method": "Plane-wave PAW DFT in our DFT code, in a neutral periodic cell of the ideal crystal, of fixed size, at 0 K, with no zero-point energy or spin–orbit coupling. The learned potential PET-OMat-S 1.0 proposed starting structures, and gives none of the values. r²SCAN relaxed them with quicker settings: a 2×2×2 k-mesh, a smearing of 0.2 eV, coarser grids, larger cores for a host's late metals, and plane waves that fade out around 390 eV. r²SCAN's energies are single points at those structures, on a 6×6×6 mesh (interpolated from a coarser one) with that cutoff at 390 eV and a search for lower electronic and magnetic states, and are extrapolated from a smearing of 0.1 eV to none. PBEsol, RPBE and optB86b-vdW gave single points on the coarse mesh, with spin only where r²SCAN has moments and with those structures stretched to each one's own lattice, and take r²SCAN's correction for the mesh.", "search": "The potential found 24 forms and tried 75 paths between them. r²SCAN then made 27 relaxations, screened the saddles that could matter by single points, and made 12 climbing-image elastic bands, from bent starts. No saddle's vibrations were calculated. The search lets the guest push out a host atom that stays near, but adds no other defect to the ideal crystal. This is diffusion through the perfect lattice, while in a real film grain boundaries are often much faster.", "definitions": "The migration barrier is the highest saddle of the lowest path found on which the guest can travel without end, over the defect's lowest form. The highest saddle over the guest's own element is the solution energy plus the barrier. The guest comes from rhombohedral Sb. The host's formation energy takes its carbon from diamond. A relaxation volume is by how much the defect would swell the crystal at a fixed shape (which the bulk modulus also assumes), and directions are on the conventional cell's three axes.", "known_errors": "Interstitials' barriers in compounds haven't been checked against measurements. In tests, a final mesh 1.6 times as dense moved 9 barriers by 0.01 eV on average (0.4% of their size, and 0.03 eV at most), and 21 vacancies' formation energies by 0.03 eV on average (1.4% of their size, and 0.13 eV at most). Cells of twice the size moved 14 barriers by 0.09 eV on average (3.0% of their size, and 0.39 eV at most), and 12 vacancies' formation energies by 0.07 eV on average (2.3% of their size, and 0.29 eV at most). VASP in our DFT code's place moved 7 barriers by 0.01 eV on average (0.3% of their size, and 0.02 eV at most), and 4 vacancies' formation energies by 0.01 eV on average (0.3% of their size, and 0.02 eV at most). The search can miss a lower path or form. Of 53 routes that a test searched again, twice as hard and with other potentials, 4 ended with a saddle or a resting form over 0.1 eV lower, and 2 with one that much higher, by up to 23% of the barrier. ", "doubts": ["Some of these results are doubtful; see the notes after them."], "host": {"name": "W₂C", "structure": "ε-Fe₂N type, a hexagonal metal with half its octahedral holes filled", "space_group": "P-31m (162)", "r²SCAN lattice constants, Å": [5.226, 5.226, 4.745], "r²SCAN bulk modulus, GPa": 352, "supercell": "108 sites, at least 11.48 Å from their images", "formation energy, eV per atom": {"r²SCAN": -0.03, "PBEsol": -0.08, "RPBE": -0.05, "optB86b-vdW": -0.07}, "r²SCAN mean Bader charges, e": {"W": 0.89, "C": -1.78}, "r²SCAN chemical potentials, in eV from the pure elements'": {"W-rich": {"W": 0.0, "C": -0.08}, "C-rich": {"W": -0.04, "C": 0.0}}}, "values": {"migration barrier, eV": {"r²SCAN": 0.83, "PBEsol": 0.95, "RPBE": 0.8, "optB86b-vdW": 0.93}, "solution energy, eV": {"r²SCAN": 8.54, "PBEsol": 8.22, "RPBE": 8.4, "optB86b-vdW": 8.09}, "highest saddle over the guest's own element, eV": {"r²SCAN": 9.37, "PBEsol": 9.17, "RPBE": 9.19, "optB86b-vdW": 9.02}, "directions": "That barrier is for travel within the (0 0 1) plane or any equivalent.", "migration barrier in all three dimensions (an upper bound), eV": {"r²SCAN": 2.95, "PBEsol": 3.15, "RPBE": 2.82, "optB86b-vdW": 3.08}, "agreement": "r²SCAN, PBEsol, RPBE and optB86b-vdW put the migration barrier from 0.80 to 0.95 eV, a spread of 18% of r²SCAN's value."}, "rates": {"about": "Each is log₁₀ of a rate in s⁻¹, as ν exp(−E/kT) with that functional's energy. ν is 2.5 THz, the frequency in a sine-shaped well of the limiting hop's r²SCAN height, length and mass. That leaves out the entropy and the number of equivalent hops, which can add two or more decades, and an error of 0.1 eV is 0.75 decades at 400 °C.", "one interstitial's passages over the highest saddle": {"100 °C": {"r²SCAN": 1.3, "PBEsol": -0.4, "RPBE": 1.6, "optB86b-vdW": -0.2}, "400 °C": {"r²SCAN": 6.2, "PBEsol": 5.3, "RPBE": 6.4, "optB86b-vdW": 5.4}, "800 °C": {"r²SCAN": 8.5, "PBEsol": 7.9, "RPBE": 8.7, "optB86b-vdW": 8.0}}}, "the lowest form, in r²SCAN": {"form": "The guest lies off the sites, 2.11 Å from the nearest.", "guest's nearest atoms' distances, Å": {"C": [2.4, 2.4, 3.02, 3.02, 3.02, 3.02, 3.02, 3.02], "W": [2.58, 2.58, 2.58, 2.58, 2.58, 2.58]}, "guest's Bader charge, e": 0.18, "guest's Bader volume, Å³": 15.4, "guest's moment, μB": 0.0, "relaxation volume, Å³": 21.1, "atoms around the guest (x y z from it, Å)": "C 0.00 0.00 -2.40; C 0.00 0.00 2.40; W -1.07 -1.85 -1.45; W -1.07 1.85 -1.45; W 2.13 0.00 -1.45; W -2.13 0.00 1.45; W 1.07 -1.85 1.45; W 1.07 1.85 1.45; C 0.00 -3.02 0.00; C -2.61 -1.51 0.00; C 2.61 -1.51 0.00; C -2.61 1.51 0.00; C 2.61 1.51 0.00; C 0.00 3.02 0.00"}, "the highest saddle, in r²SCAN": {"on a hop in which": "the guest moves 1.7 Å", "guest's nearest atoms' distances, Å": {"W": [2.49, 2.49, 2.54, 2.54, 2.58, 2.58], "C": [2.58, 2.58, 2.73, 3.2, 3.2]}, "guest's Bader charge, e": -0.11, "guest's Bader volume, Å³": 16.6, "guest's moment, μB": 0.0, "relaxation volume, Å³": 25.1, "atoms around the guest (x y z from it, Å)": "W 1.83 -0.16 1.67; W 1.05 -1.51 -1.67; W 0.46 1.99 -1.50; W -1.49 -1.40 1.50; C -0.34 0.16 2.55; C -0.30 0.21 -2.55; W -1.24 1.82 1.36; W -2.19 0.16 -1.36; C 2.36 -1.36 0.00; C -0.32 3.18 0.03; C -2.92 -1.32 -0.03; W 3.17 0.28 -1.12; W 1.34 -2.89 1.12"}, "path": {"about": "Energies here are r²SCAN's with the quicker settings, over form A, which is the lowest with the final ones. These hops can be repeated without end, and each round advances the guest by 2.61 Å along [0 1 0] on average.", "forms": {"A": {"energy, eV": 0.0, "form": "The guest lies off the sites, 2.11 Å from the nearest."}, "B": {"energy, eV": 0.47, "form": "The guest lies off the sites, 1.56 Å from the nearest. Empty or shared sites: W (1.6 Å from the guest), W (1.6 Å from the guest). An atom of W (2.4 Å from the guest) lies off the sites, 2.12 Å from an atom of C. An atom of W (2.4 Å from the guest) lies off the sites, 2.12 Å from an atom of C."}}, "hops": [{"from": "B", "to": "B", "in which": "the guest moves 1.7 Å", "top, eV": 0.92}, {"from": "B", "to": "B", "in which": "the guest moves 1.05 Å", "top, eV": 0.55}]}, "notes_on_the_results": {"doubts": ["With the quicker settings r²SCAN also found a structure 0.29 eV under the lowest interstitial, in which the defect has come apart or disordered the host. It isn't counted."]}, "run_times": ["r²SCAN relaxation of the perfect supercell, in our DFT code (108 atoms): 67 s on 16 vCPUs (AMD EPYC).", "r²SCAN single points at the full cutoff, on the fine mesh with a search for lower electronic states, and on the coarse mesh, in our DFT code (108 atoms): 390 s on 32 vCPUs (AMD EPYC).", "single points in PBEsol, RPBE, optB86b-vdW, in our DFT code (108 atoms): 149 s on 8 vCPUs (AMD EPYC).", "relaxations of a reference crystal or molecule in each functional, in our DFT code, 8 runs (1 to 9 atoms): 4 to 70 s each on 8 vCPUs (AMD EPYC).", "a search for forms and paths with the learned potential PET-OMat-S 1.0, which only proposes structures, 2 runs (109 atoms): 1,238 to 1,987 s each on 8 vCPUs (AMD EPYC, Intel Xeon).", "a stretch of the search for the lowest path, which is many r²SCAN relaxations and elastic bands, in our DFT code (109 atoms): 349 s on one H100.", "r²SCAN single points at the full cutoff, on the fine mesh with a search for lower electronic states, and on the coarse mesh, in our DFT code, 3 runs (109 atoms): 28 to 32 s each on one H100.", "single points in PBEsol, RPBE, optB86b-vdW, in our DFT code (109 atoms): 17 s on one H100."]}